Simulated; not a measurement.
{"property": "nucleation of a metal on a surface: a small cluster, flat against heaped", "metal": "Mo", "atoms": 2, "substrate": "monolayer 1T-SnS₂", "series": ["Mo clusters on monolayer 1T-SnS₂, by the number of atoms", "Clusters of 2 atoms on monolayer 1T-SnS₂, by the metal", "Clusters of 2 Mo atoms, by the substrate"], "slab": "It's one free-standing layer. Its cell has 48 atoms.", "method": "Plane-wave PAW DFT, with a dipole correction, a 2×2 k-mesh and 0.03 eV of Gaussian smearing, from which the energies are extrapolated to none. r²SCAN+rVV10 (cutoff 450 eV) chose the structures. PBEsol (420 eV) and rev-vdW-DF2 (420 eV) relaxed those again wherever they give a value, with no wider search. Each of these has its own lattice constant. HSE06+D3(BJ) (420 eV) gives single points on r²SCAN+rVV10's structures. In the DFT code each final energy had a search for lower electronic states with collinear spins, which doesn't try every magnetic order. There is no spin–orbit, zero-point or thermal term, and no vibrations were calculated. The free atom is in each method's lowest state, which needn't be the real atom's.", "search": "The learned potentials PET-MAD-S v1.6.0 and PET-OMat-S v1.0.0 (with D3) and a third one relaxed 406 random, grown and altered starts, some of them as deep as the lone adatom, and any that split or came within 4.3 Å of its periodic image was dropped. r²SCAN+rVV10 at 450 eV on a 1×1 k-mesh shifted off Γ began to relax 27 of their low structures, and went on with 14, of which 5 had the full settings. A potential also chose some of the relaxations' steps, but every structure here ends on DFT's own forces (at most 0.06 eV/Å, or 0.08 in the other relaxed methods). The lone adatom was relaxed from a structure that another search had found.", "definitions": "A cluster is heaped if an atom sits on top of others, or stands over 1.2 Å above one and clearly further from the slab, so an upright one counts. Any other is called flat, and can be tilted, puckered or even three-dimensional. Either may be a saddle. One under which a bond of the slab has parted counts apart, as reacted. Reactions, alloying and defects weren't searched for. But for their difference, the energies are of the lower of flat and heaped, and a positive binding is a gain.", "known_errors": "This method missed our own marks against measurements. In r²SCAN+rVV10, dimers' binding on metals had a median error of 47% (0.09 eV; always guessing the measured median gives 34%), too strong in 6 of 14, with the right sign in 10 of 11 changes over 0.1 eV. Lone atoms' binding, nearly all on metals, had a median error of 26% (0.53 eV; always guessing the measured median gives 15%), too strong in 21 of 26, with the right sign in 48 of 62 changes over 0.1 eV. Whether the flat cluster of six is the lower gave the observed wetting in 50 of 59 pairs, and wrongly said 'wets' in 9 and 'does not wet' in 0, while guessing that metals alone are wetted gets 50. No nitride, silica or passivated face was among these. A search of twice the effort from another seed, on 25 random pairs of this sort, ended over 0.1 eV lower for 8 of 129 structures and as much higher for 1 (by at most 1.2 eV, or 11% of that one's binding against free atoms). It found 6 forms that the first hadn't, and missed 3. With a denser mesh (and a metal one layer thicker) or a wider sheet, the binding per atom of 12 clusters of four against free atoms moved by at most 0.09 eV (2%). Heaped less flat moved by at most 0.11 eV (10% of its mean size), but for one case whose new search missed the lowest heap, by 2.0 eV.", "doubts": ["Some of these results are doubtful; see the notes after them."], "note": "Its flat form's atoms differ in height by 1.1 Å, so that form isn't a level layer.", "changes_of_form": ["In PBEsol the flat cluster reacted with the surface.", "In rev-vdW-DF2 the flat cluster reacted with the surface.", "In PBEsol the heaped cluster reacted with the surface.", "In rev-vdW-DF2 the heaped cluster reacted with the surface."], "structures_in_r²SCAN+rVV10": {"surface_cell_ang": [[14.62, 0.0], [7.31, 12.66]], "flat": {"shape": "a line", "raised_atoms": 0, "distances_between_neighbours_ang": [2.24], "each_atom's_nearest_in_the_slab_ang": ["S 2.32, S 2.40, S 2.48", "S 2.41, S 2.45"], "heights_over_the_clean_slab's_highest_atom_but_H_ang": [0.52, 1.58], "largest_move_of_a_slab_atom_but_H_ang": 0.7, "bader_charge_e": 1.57, "atoms'_Hirshfeld_moments_muB": [-0.9, 2.2], "moment_of_the_cell_muB": 1.5, "work_function_eV": 4.68, "binding_within_the_cluster_lifted_off_and_frozen_eV": 2.26, "binding_of_that_frozen_cluster_to_the_slab_eV": 4.21, "distance_to_its_periodic_image_ang": 12.8, "atoms_from_its_middle_ang": ["Mo -0.95 0.27 -0.53", "Mo 0.95 -0.27 0.53"], "nearest_slab_atoms_ang": ["S -1.15 -2.01 -0.91", "S 0.98 1.66 -0.92", "S 2.40 -1.51 -1.01", "S -3.03 1.60 -0.80", "Sn -1.01 0.39 -3.21"]}, "heaped": {"shape": "a line", "raised_atoms": 1, "distances_between_neighbours_ang": [2.27], "each_atom's_nearest_in_the_slab_ang": ["S 2.37", "S 2.35, S 2.38, S 2.40"], "heights_over_the_clean_slab's_highest_atom_but_H_ang": [2.22, 0.53], "largest_move_of_a_slab_atom_but_H_ang": 0.74, "bader_charge_e": 1.39, "atoms'_Hirshfeld_moments_muB": [2.6, -1.3], "moment_of_the_cell_muB": 0.4, "work_function_eV": 4.49, "binding_within_the_cluster_lifted_off_and_frozen_eV": 2.2, "binding_of_that_frozen_cluster_to_the_slab_eV": 3.69, "distance_to_its_periodic_image_ang": 13.3, "atoms_from_its_middle_ang": ["Mo 0.20 -0.73 0.84", "Mo -0.20 0.73 -0.84"], "nearest_slab_atoms_ang": ["S 1.80 1.91 -1.19", "S -0.26 -1.60 -1.31", "S -2.29 1.87 -1.16", "Sn -0.24 0.74 -3.58"]}, "reacted": {"shape": "a line", "distances_between_neighbours_ang": [2.64], "each_atom's_nearest_in_the_slab_ang": ["S 2.27, S 2.38, S 2.39", "S 2.32, S 2.32, S 2.33"], "heights_over_the_clean_slab's_highest_atom_but_H_ang": [-0.43, 0.77], "slab_bonds_parted": {"S–Sn": 6}, "largest_move_of_a_slab_atom_but_H_ang": 1.54, "bader_charge_e": 1.96, "atoms'_Hirshfeld_moments_muB": [-0.3, 2.0], "moment_of_the_cell_muB": 2.0, "highest_filled_and_lowest_empty_level_on_the_mesh_from_the_vacuum_eV": [-5.52, -5.12], "distance_to_its_periodic_image_ang": 12.6, "atoms_from_its_middle_ang": ["Mo -0.97 -0.66 -0.60", "Mo 0.97 0.66 0.60"], "nearest_slab_atoms_ang": ["S -2.91 -1.56 0.15", "S -1.14 1.56 0.28", "S 1.03 -1.63 0.23", "S 3.07 1.57 0.13", "Sn -0.92 -2.96 -2.01", "Sn -2.48 0.24 -2.74", "Sn 0.62 0.20 -2.71"]}}, "states_in_HSE06+D3(BJ)": {"flat": {"moment_of_the_cell_muB": 2.0, "highest_filled_and_lowest_empty_level_on_the_mesh_from_the_vacuum_eV": [-4.66, -4.51]}, "heaped": {"moment_of_the_cell_muB": 0.0, "highest_filled_and_lowest_empty_level_on_the_mesh_from_the_vacuum_eV": [-4.59, -4.29]}, "clean slab": {"band_edges_from_the_vacuum_on_a_3x3_mesh_through_Gamma_eV": [-7.41, -4.94]}}, "lone_adatom": {"binding_against_the_free_atom_eV": {"r²SCAN+rVV10": 4.35, "PBEsol": 5.82, "rev-vdW-DF2": 5.65, "HSE06+D3(BJ)": 4.32}, "in_r²SCAN+rVV10": {"each_atom's_nearest_in_the_slab_ang": ["S 2.26, S 2.26, S 2.26"], "heights_over_the_clean_slab's_highest_atom_but_H_ang": [-0.12], "largest_move_of_a_slab_atom_but_H_ang": 0.97, "bader_charge_e": 1.08, "atoms'_Hirshfeld_moments_muB": [0.0], "moment_of_the_cell_muB": 0.0, "highest_filled_and_lowest_empty_level_on_the_mesh_from_the_vacuum_eV": [-6.72, -5.35]}}, "free_atom's_unpaired_electrons": {"r²SCAN+rVV10": 6.0, "PBEsol": 6.0, "rev-vdW-DF2": 6.0, "HSE06+D3(BJ)": 6.0}, "bulk_metal_cohesive_energy_eV": {"r²SCAN+rVV10": 5.99, "PBEsol": 7.12, "rev-vdW-DF2": 6.76}, "clean_slab_in_r²SCAN+rVV10": {"band_edges_from_the_vacuum_on_a_3x3_mesh_through_Gamma_eV": [-7.12, -5.16]}, "notes_on_the_results": {"doubts": ["With 2 Mo, a flat structure that was about 2.2 eV lower on the rough settings didn't keep that form as it was relaxed further. So the flat one that is left lies high, and the energies that would rest on it are left out.", "With 2 Mo a reacted structure lies lower in r²SCAN+rVV10, so the intact ones that the energies use are only metastable."]}, "run_times": ["relaxations with a learned potential, and not DFT, 6 runs (49 to 50 atoms): 1 to 10 s each on one shared H100.", "search for a cluster's structures on the learned potential PET-MAD-S v1.6.0, 2 runs (49 to 50 atoms): 90 to 128 s each on 8 vCPUs (Intel Xeon).", "search for a cluster's structures on the learned potential PET-OMat-S v1.0.0, 2 runs (49 to 50 atoms): 89 to 166 s each on 8 vCPUs (Intel Xeon).", "r²SCAN+rVV10 points of a first look at a cluster, in the DFT code, 11 runs (49 to 50 atoms): 122 to 822 s each on 8 vCPUs (AMD EPYC, AMD EPYC 9755, Intel Xeon).", "r²SCAN+rVV10 points of a first look at a cluster (first steps chosen on PET-MAD-S v1.6.0, corrected to them), in the DFT code, 6 runs (49 to 50 atoms): 143 to 1,089 s each on 8 vCPUs (AMD EPYC, AMD EPYC 9755, Intel Xeon).", "r²SCAN+rVV10 points of a first look at a cluster (first steps chosen on PET-OMat-S v1.0.0, corrected to them), in the DFT code, 3 runs (49 to 50 atoms): 195 to 547 s each on 8 vCPUs (AMD EPYC, Intel Xeon).", "r²SCAN+rVV10 points that relax a cluster, in the DFT code, 4 runs (50 atoms): 285 to 385 s each on 8 vCPUs (AMD EPYC 9755, Intel Xeon).", "r²SCAN+rVV10 points that relax a cluster (first steps chosen on PET-MAD-S v1.6.0, corrected to them), in the DFT code (50 atoms): 237 s on 8 vCPUs (AMD EPYC).", "r²SCAN+rVV10 points that relax a cluster (first steps chosen on PET-OMat-S v1.0.0, corrected to them), in the DFT code, 2 runs (49 to 50 atoms): 104 to 218 s each on 8 vCPUs (AMD EPYC 9755, Intel Xeon).", "r²SCAN+rVV10 points that relax a cluster, with the search for lower states, in the DFT code, 3 runs (50 atoms): 201 to 461 s each on 16 vCPUs (AMD EPYC, Intel Xeon).", "r²SCAN+rVV10 points that relax a cluster, with the search for lower states (first steps chosen on PET-MAD-S v1.6.0, corrected to them), in the DFT code (50 atoms): 832 s on 16 vCPUs (AMD EPYC 9755).", "search for a cluster's structures at the lone adatom's depth, on the learned potential PET-MAD-S v1.6.0, 2 runs (50 atoms): 42 to 67 s each on 16 vCPUs (AMD EPYC, Intel Xeon).", "search for a cluster's structures at the lone adatom's depth, on the learned potential PET-OMat-S v1.0.0, 2 runs (50 atoms): 38 to 40 s each on 16 vCPUs (Intel Xeon).", "r²SCAN+rVV10 points of a first look at a cluster (first steps chosen on PET-MAD-S v1.6.0, corrected to them), in the DFT code, 7 runs (50 atoms): 21 to 36 s each on one H100.", "r²SCAN+rVV10 points of a first look at a cluster (first steps chosen on PET-OMat-S v1.0.0, corrected to them), in the DFT code, 4 runs (50 atoms): 19 to 24 s each on one H100.", "r²SCAN+rVV10 points that relax a cluster (first steps chosen on PET-MAD-S v1.6.0, corrected to them), in the DFT code, 5 runs (50 atoms): 20 to 73 s each on one H100.", "r²SCAN+rVV10 points that relax a cluster (first steps chosen on PET-OMat-S v1.0.0, corrected to them), in the DFT code, 3 runs (50 atoms): 21 to 24 s each on one H100.", "r²SCAN+rVV10 points that relax a cluster, with the search for lower states (first steps chosen on PET-MAD-S v1.6.0, corrected to them), in the DFT code (50 atoms): 46 s on one H100.", "PBEsol points that relax a cluster, with the search for lower states (first steps chosen on PET-MAD-S v1.6.0, corrected to them), in the DFT code (50 atoms): 559 s on 16 vCPUs (Intel Xeon).", "rev-vdW-DF2 points that relax a cluster, with the search for lower states (first steps chosen on PET-MAD-S v1.6.0, corrected to them), in the DFT code (50 atoms): 378 s on 16 vCPUs (AMD EPYC).", "HSE06+D3(BJ) single point of a cluster on its slab, with the search for lower states, in the DFT code, 3 runs (49 to 50 atoms): 825 to 1,273 s each on 32 vCPUs (AMD EPYC 9755, Intel Xeon).", "r²SCAN+rVV10 single points of a cluster lifted off its slab, with the search for lower states, in the DFT code, 2 runs (2 atoms): 139 to 144 s each on 8 vCPUs (Intel Xeon).", "PBEsol points that relax a cluster, with the search for lower states, in the DFT code (50 atoms): 540 s on 16 vCPUs (AMD EPYC).", "rev-vdW-DF2 points that relax a cluster, with the search for lower states, in the DFT code, 2 runs (50 atoms): 142 to 676 s each on 16 vCPUs (Intel Xeon, Intel Xeon 6975P-C).", "r²SCAN+rVV10 scan of a sheet's lattice constant in the DFT code (3 atoms): 14 s on 8 vCPUs (AMD EPYC).", "r²SCAN+rVV10 relaxation of a clean slab (48 atoms): 75 s on 16 vCPUs (AMD EPYC).", "test of whether clusters break a slab's bonds, on the learned potential PET-MAD-S v1.6.0 (52 atoms): 167 s on 4 vCPUs (AMD EPYC).", "test of whether clusters break a slab's bonds, on the learned potential PET-OMat-S v1.0.0 (52 atoms): 191 s on 4 vCPUs (AMD EPYC).", "drawing of a cluster's random starts, 14 runs (49 to 54 atoms): 1 to 3 s each on 4 vCPUs (AMD EPYC, Intel Xeon).", "r²SCAN+rVV10 points that relax a cluster, with the search for lower states (first steps chosen on PET-OMat-S v1.0.0, corrected to them), in the DFT code (49 atoms): 516 s on 16 vCPUs (AMD EPYC 9755).", "PBEsol scan of a sheet's lattice constant in the DFT code (3 atoms): 15 s on 8 vCPUs (AMD EPYC).", "PBEsol relaxation of a clean slab, 2 runs (48 atoms): 13 to 287 s each on 16 vCPUs (AMD EPYC, Intel Xeon).", "PBEsol points that relax a cluster, with the search for lower states (first steps chosen on PET-OMat-S v1.0.0, corrected to them), in the DFT code (49 atoms): 208 s on 16 vCPUs (Intel Xeon).", "rev-vdW-DF2 scan of a sheet's lattice constant in the DFT code (3 atoms): 21 s on 8 vCPUs (AMD EPYC).", "rev-vdW-DF2 relaxation of a clean slab, 2 runs (48 atoms): 18 to 114 s each on 16 vCPUs (AMD EPYC, Intel Xeon 6975P-C).", "rev-vdW-DF2 points that relax a cluster, with the search for lower states (first steps chosen on PET-OMat-S v1.0.0, corrected to them), in the DFT code (49 atoms): 261 s on 16 vCPUs (Intel Xeon).", "r²SCAN+rVV10 points that relax a cluster, with the search for lower states, in the DFT code (49 atoms): 18 s on one H100.", "PBEsol points that relax a cluster, with the search for lower states, in the DFT code (49 atoms): 17 s on one H100.", "rev-vdW-DF2 points that relax a cluster, with the search for lower states, in the DFT code (49 atoms): 15 s on one H100.", "HSE06+D3(BJ) single point of a cluster on its slab, with the search for lower states, in the DFT code (49 atoms): 35 s on one H100.", "r²SCAN+rVV10 single point of a clean slab, with the search for lower states, in the DFT code (48 atoms): 62 s on 16 vCPUs (AMD EPYC).", "r²SCAN+rVV10 states of a free atom in the DFT code (1 atoms): 25 s on 8 vCPUs (AMD EPYC).", "r²SCAN+rVV10 relaxation of a bulk metal in the DFT code (1 atoms): 9 s on 8 vCPUs (AMD EPYC).", "r²SCAN+rVV10 single point of a clean slab, for its band edges, in the DFT code (48 atoms): 9 s on one H200.", "PBEsol single point of a clean slab, with the search for lower states, in the DFT code (48 atoms): 36 s on 16 vCPUs (AMD EPYC).", "PBEsol states of a free atom in the DFT code (1 atoms): 10 s on 8 vCPUs (AMD EPYC).", "PBEsol relaxation of a bulk metal in the DFT code (1 atoms): 7 s on 8 vCPUs (AMD EPYC).", "rev-vdW-DF2 single point of a clean slab, with the search for lower states, in the DFT code (48 atoms): 49 s on 16 vCPUs (AMD EPYC).", "rev-vdW-DF2 states of a free atom in the DFT code (1 atoms): 18 s on 8 vCPUs (AMD EPYC).", "rev-vdW-DF2 relaxation of a bulk metal in the DFT code (1 atoms): 7 s on 8 vCPUs (AMD EPYC).", "HSE06+D3(BJ) single point of a clean slab, with the search for lower states, in the DFT code (48 atoms): 22 s on one H200.", "HSE06+D3(BJ) states of a free atom in the DFT code (1 atoms): 21 s on 8 vCPUs (AMD EPYC).", "HSE06+D3(BJ) single point of a clean slab, for its band edges, in the DFT code (48 atoms): 7 s on one H200."]}